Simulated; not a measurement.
{"formula": "FrCuUTe3", "space_group": "Cmcm", "property": "a calculation that gave no result", "of": {"calculation": "an absorption spectrum", "settings": {"gap": "HSE06", "wavelength": 589, "thickness": 500}}, "method": {"name": "an absorption spectrum, for the crystal as relaxed in r²SCAN+rVV10", "program": "dft"}, "notes": ["The remaining notes are on the crystal's structure and ground state.", "Nearly all the compounds of Fr from which the hull is built are copies of like elements' compounds, so a missing competing phase is likelier than usual.", "A partly filled 5f shell has several states in r²SCAN, and a calculation can end in one that is up to 0.1 eV per atom above the lowest, with another gap and another ranking of the magnetic orders.", "The ground state's moments on uranium are the spins alone, without the orbital moments that spin–orbit coupling brings. The real moments on uranium, and their order, may be quite different, or they may vanish.", "With moments on an open 5f shell, the gap in r²SCAN+rVV10 was typically one to two thirds of HSE06's in our tests, both without spin–orbit coupling, which may narrow them.", "With spin–orbit coupling a gap in r²SCAN+rVV10 is usually too narrow, so it needn't be nearer the real one than the gap without.", "r²SCAN+rVV10 can choose the wrong magnetic order, or give one to a crystal that really has none."], "caution": "The crystal's structure or ground state is in some doubt; see the notes after the results.", "structure": {"cell": {"a": 4.342, "b": 17.133, "c": 11.471}, "sites": [["Fr", "4c", 0, 0.259, 0.25], ["Cu", "4c", 0, 0.5345, 0.25], ["U", "4a", 0, 0, 0], ["Te", "4c", 0, 0.9445, 0.25], ["Te", "8f", 0, 0.3796, 0.562]], "relaxed_in": "r²SCAN+rVV10", "starting_structure": "a guess, made by putting other elements into another crystal's structure, with its cell estimated from like compounds, by learned potentials and a fit to DFT's volumes"}, "ground_state": {"method": "r²SCAN+rVV10", "program": "dft", "energy_above_hull_meV_per_atom": 0, "magnetic_order": "antiferromagnetic"}, "notes_on_the_results": {"notes": ["It was stopped before it finished.", "The remaining notes are on the crystal's structure and ground state.", "The ground state's band edges weren't searched for again with spin–orbit coupling, so its gap with that may be too wide."]}, "run_times": {"this_calculation": ["r²SCAN+rVV10 single point with independent-particle optics, unfinished (24 atoms, 72 k-points, 193 empty bands, spin-polarised): 5.0 h on 16 vCPUs (Intel Xeon)."]}}